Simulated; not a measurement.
{"material": "I-42m Cu₂CdGeTe₄(001) on Pa-3 MgSe₂(100)", "family": "junctions of semiconductors and insulators", "design": {"substrate": "MgSe2", "film": "Cu2CdGeTe4", "fit": 1}, "method": "One abrupt interface between two stoichiometric slabs in vacuum, at 0 K, with the film strained to the substrate. Indices are on the axes of each space group's standard setting. Each crystal was relaxed beforehand in r²SCAN+rVV10 in VASP. The learned potential PET-MAD ranked its faces and endings, and with D3 chose the arrangement, and but for magnetic metals and some other magnets set the film's thinning and inner displacements and each slab's far face, which DFT holds as they are. r²SCAN+rVV10 in our DFT code (PAW, 480 eV, dipole correction) relaxed up to 6 Å on each side of the interface, and the same atoms of each slab alone, for up to three pairs of endings. The values are those of the pair with the highest work of separation less the cost of its two cuts, which is the potential's less what the bare slabs gain in DFT. Band edges are those of the unstrained bulk crystals in HSE06, plus any spin–orbit shift from r²SCAN in VASP, lined up by the atoms' potentials in each slab's middle, and followed to the interface along any field there.", "check_against_measurements": {"summary": "The valence offsets were compared with published measurements on 103 pairs, whatever face was measured, and the conduction offsets on 40, many of them derived from measured gaps. They were 0.91 and 0.93 eV off (root mean square). Half of the valence offsets were within 0.38 eV, but 19 missed by over 1 eV, and the worst by 3.9 eV. Sorted afterwards, those with a face that is said to be made neutral by a partly filled plane, or with a warning of a field, did no better than predicting no change, and those with a gap of over 6 eV were about 1.2 eV off. The work and the dipole are unchecked. About a fifth of the library was added after this comparison: most of its magnets, ordered alloys and semimetals, every crystal of over 24 atoms, and those with Pr, Nd or a noble gas.", "properties": {"valence offset": {"bar": "missed, with a mean error in a change of 0.92 eV, against a bar of 0.35 and 1.76 for predicting no change", "least_change_taken_as_resolved": "0.95 eV"}, "conduction offset": {"bar": "missed, with a mean error in a change of 0.70 eV, against a bar of 0.35 and 1.42 for predicting no change", "least_change_taken_as_resolved": "0.95 eV"}}}, "warnings": ["Spin–orbit coupling may close or invert Cu₂CdGeTe₄'s gap, which these edges don't allow for, so they may be out by a few tenths of an eV.", "Nothing tests how far the two crystals would react in time, or whether this interface could be grown. Other faces, endings or oxygen contents can give very different values."], "caution": "Some of these results are doubtful; see the notes after them.", "substrate": {"formula": "MgSe2", "space_group": "Pa-3", "lattice_lengths_A": [6.441, 6.441, 6.441], "face": "(100)", "cells_in_the_ending": 1, "outer_planes_before_relaxing": "Se₂, Mg₂ at 0.7 Å, Se₂ at 1.4 Å", "on_the_relaxed_bare_face": "each element's outermost atom lies at a depth of 0.0 Å for Se and 0.9 Å for Mg", "hse06_gap_eV": 2.67, "r2scan_rvv10_gap_without_spin_orbit_coupling_eV": 2.09, "spin_orbit_coupling_included": true, "bare_ionisation_energy_eV": 5.95, "bare_electron_affinity_eV": 3.29}, "film": {"formula": "Cu2CdGeTe4", "space_group": "I-42m", "lattice_lengths_A": [6.153, 6.153, 11.938], "face": "(001)", "cells_in_the_ending": 1, "outer_planes_before_relaxing": "Cu, Te₂ at 1.3 Å, CdGe at 3.0 Å (the cut goes through a plane of Cu₂, and leaves it partly filled, with Cu)", "on_the_relaxed_bare_face": "each element's outermost atom lies at a depth of 0.0 Å for Cu, 0.0 Å for Te, 1.5 Å for Cd and 1.6 Å for Ge", "note": "The lattice lengths are the unstrained crystal's, and the bare levels the strained film's.", "hse06_gap_eV": 0.53, "r2scan_rvv10_gap_without_spin_orbit_coupling_eV": 0.16, "spin_orbit_coupling_included": true, "bare_ionisation_energy_eV": 4.93, "bare_electron_affinity_eV": 4.4}, "fit": "1 cell of Cu₂CdGeTe₄(001) on 1 of MgSe₂(100), with [010] along [010], in 41.5 Å² and 68 atoms; the film is strained by +4.7% and +4.7% in the plane and −6.7% along its normal", "values": {"valence_offset_eV": 0.78, "conduction_offset_eV": -1.36, "work_of_separation_J_per_m2": 0.65, "shortest_distance_across_A": 2.37, "interface_dipole_eV": -0.24, "alignment": "straddling (type I), with the lower conduction edge in Cu₂CdGeTe₄ and the higher valence edge in Cu₂CdGeTe₄"}, "standard_errors": {}, "definitions": {"valence_offset_eV": "The film's valence edge less the substrate's.", "conduction_offset_eV": "The film's conduction edge less the substrate's.", "work_of_separation_J_per_m2": "The energy to part the interface into two relaxed slabs, with the film still strained.", "shortest_distance_across_A": "The shortest distance between an atom of the substrate and one of the film.", "interface_dipole_eV": "How far joining raises the film's levels against the substrate's, from where a common vacuum level puts them."}, "search": ["the learned potential PET-MAD, with D3's dispersion, relaxed 32 placings, and has a work of separation of 0.63 J/m² for this one", "MgSe₂ ends, before relaxing and in one cell of its face, in Se₂, Mg₂ at 0.7 Å, Se₂ at 1.4 Å", "Cu₂CdGeTe₄ ends, before relaxing and in one cell of its face, in Cu, Te₂ at 1.3 Å, CdGe at 3.0 Å (the cut goes through a plane of Cu₂, and leaves it partly filled, with Cu)"], "other_endings": [], "bonding": "shortest distance across 2.37 Å (Cu–Se, the film's atom first); contacts within 1.17 times their covalent radii and 0.7 Å of both atoms' shortest: Cu–Se 4.8 per nm² at 2.37–2.87 Å, Cu–Mg 2.4 per nm² at 3.04 Å, Te–Mg 4.8 per nm² at 3.15–3.19 Å", "structure": {"cell_A": [[6.441, 0.0, 0.0], [0.0, 6.441, 0.0], [0.0, 0.0, 53.76]], "symbols": "Se Se Mg Mg Se Se Se Se Mg Mg Se Se Se Se Mg Mg Se Se Se Se Mg Mg Se Se Se Se Mg Mg Se Se Se Se Mg Mg Se Se Cu Te Te Cd Ge Te Te Cu Cu Te Te Cd Ge Te Te Cu Cu Te Te Cd Ge Te Te Cu Cu Te Te Cd Ge Te Te Cu", "substrate_atoms": 36, "positions_from_the_learned_potential_A": [[3.93, 4.03, 7.08], [5.73, 0.81, 7.09], [6.32, 3.25, 8.01], [3.34, 0.03, 8.01], [2.53, 2.61, 8.41], [0.69, 5.83, 8.41], [3.93, 5.73, 10.44], [5.73, 2.51, 10.44], [0.03, 6.42, 11.03], [3.18, 3.2, 11.03], [2.53, 0.69, 11.76], [0.69, 3.91, 11.76], [3.91, 3.91, 13.61], [5.76, 0.69, 13.61], [0.0, 3.22, 14.29], [3.22, 0.0, 14.29], [2.53, 2.53, 14.98], [0.69, 5.76, 14.98], [3.91, 5.76, 16.83], [5.76, 2.53, 16.83], [0.0, 0.0, 17.51], [3.22, 3.22, 17.51], [2.53, 0.69, 18.2], [0.69, 3.91, 18.2], [3.9, 3.91, 20.03], [5.75, 0.7, 20.02], [6.42, 3.23, 20.72], [3.23, 6.44, 20.74], [2.52, 2.52, 21.38], [0.69, 5.76, 21.39], [3.93, 5.78, 23.28], [5.71, 2.6, 23.28], [0.02, 0.11, 23.85], [3.18, 3.21, 23.87], [2.53, 0.68, 24.71], [0.68, 4.04, 24.56], [4.9, 5.51, 46.66], [0.31, 3.94, 46.68], [3.06, 0.66, 46.67], [4.91, 2.3, 45.15], [1.68, 5.52, 45.07], [3.21, 4.01, 43.52], [0.17, 0.59, 43.52], [1.69, 2.3, 42.31], [4.91, 5.52, 42.31], [3.4, 0.79, 41.08], [6.42, 3.8, 41.09], [1.68, 5.52, 39.52], [4.9, 2.3, 39.52], [6.41, 0.8, 37.96], [3.4, 3.81, 37.96], [4.91, 5.52, 36.74], [1.69, 2.3, 36.74], [0.18, 4.01, 35.51], [3.2, 0.58, 35.52], [4.9, 2.3, 33.95], [1.68, 5.52, 33.95], [3.19, 4.02, 32.39], [0.18, 0.59, 32.39], [1.69, 2.3, 31.16], [4.91, 5.52, 31.17], [3.38, 0.78, 29.95], [6.41, 3.79, 29.95], [1.66, 5.5, 28.36], [4.88, 2.3, 28.4], [6.42, 0.83, 26.87], [3.65, 4.02, 26.86], [1.52, 2.77, 26.42]], "relaxed_positions_A": [[3.93, 4.03, 7.08], [5.73, 0.81, 7.09], [6.32, 3.25, 8.01], [3.34, 0.03, 8.01], [2.53, 2.61, 8.41], [0.69, 5.83, 8.41], [3.93, 5.73, 10.44], [5.73, 2.51, 10.44], [0.03, 6.42, 11.03], [3.18, 3.2, 11.03], [2.53, 0.69, 11.76], [0.69, 3.91, 11.76], [3.91, 3.91, 13.61], [5.76, 0.69, 13.61], [0.0, 3.22, 14.29], [3.22, 0.0, 14.29], [2.53, 2.53, 14.98], [0.69, 5.76, 14.98], [3.91, 5.76, 16.83], [5.76, 2.53, 16.83], [0.0, 0.0, 17.51], [3.22, 3.22, 17.51], [2.53, 0.69, 18.2], [0.69, 3.91, 18.2], [3.9, 3.91, 20.04], [5.75, 0.69, 20.03], [6.42, 3.22, 20.73], [3.24, 6.43, 20.75], [2.51, 2.52, 21.39], [0.69, 5.76, 21.39], [3.92, 5.77, 23.29], [5.7, 2.58, 23.28], [0.03, 0.1, 23.85], [3.16, 3.22, 23.87], [2.53, 0.68, 24.73], [0.65, 4.03, 24.57], [4.91, 5.52, 46.73], [0.32, 3.95, 46.75], [3.07, 0.67, 46.74], [4.92, 2.31, 45.22], [1.7, 5.53, 45.14], [3.22, 4.02, 43.59], [0.18, 0.6, 43.59], [1.7, 2.31, 42.38], [4.92, 5.53, 42.38], [3.41, 0.8, 41.15], [6.43, 3.81, 41.16], [1.7, 5.53, 39.59], [4.92, 2.31, 39.59], [6.43, 0.81, 38.03], [3.41, 3.82, 38.03], [4.93, 5.53, 36.81], [1.7, 2.31, 36.81], [0.19, 4.02, 35.58], [3.21, 0.59, 35.59], [4.92, 2.31, 34.02], [1.7, 5.53, 34.02], [3.21, 4.03, 32.46], [0.19, 0.6, 32.46], [1.7, 2.31, 31.23], [4.92, 5.53, 31.24], [3.39, 0.79, 30.0], [6.42, 3.8, 30.02], [1.67, 5.49, 28.41], [4.89, 2.3, 28.44], [6.46, 0.84, 26.91], [3.65, 4.02, 26.91], [1.53, 2.79, 26.4]], "largest_force_eV_per_A": 0.027}, "notes_on_the_results": {"known_limit": "Our DFT code often warns that a k-mesh, which is shifted off Γ, lacks the crystal's symmetry. For 107 bulk crystals with that warning, the HSE06 gaps were within 0.1 eV of VASP's. Its effect on the slabs is untested. ", "warnings": ["Cu₂CdGeTe₄'s bare levels, and so the dipole, are those of its partly filled plane, and may be far from a real surface's. So may the line-up, where the crystals hardly bond."]}, "run_times": ["structure search with the learned potential PET-MAD and D3 (68 atoms): 142 s on 16 vCPUs (AMD EPYC).", "r²SCAN+rVV10 potentials and edges of a bulk crystal in our DFT code, 2 runs (8 to 12 atoms): 7 to 12 s each on 16 vCPUs (AMD EPYC, Intel Xeon).", "HSE06 band edges of a bulk crystal in our DFT code, 2 runs (8 to 12 atoms): 14 to 37 s each on 16 vCPUs (AMD EPYC).", "r²SCAN+rVV10 relaxation of a slab in our DFT code, 3 runs (32 to 68 atoms): 43 to 558 s each on 16 vCPUs (Intel Xeon).", "r²SCAN+rVV10 single point of a slab in our DFT code, 3 runs (32 to 68 atoms): 20 to 155 s each on 16 vCPUs (AMD EPYC, Intel Xeon)."]}